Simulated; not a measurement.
{"formula": "BaPd2O3", "space_group": "I4_1/amd", "property": "elastic stiffness", "method": {"name": "r²SCAN, from the stresses under strains of about 1% with the atoms relaxed, at 0 K", "program": "dft", "known_error": "In our tests of r²SCAN on semiconductors and insulators without moments, the bulk modulus was typically 6% from the measured one (167 crystals), and the shear modulus 4%, mostly too high (57)."}, "notes": ["The constants are the independent ones, in Voigt's notation, with x along a and y in the plane of a and b.", "The first three moduli are a polycrystal's, as Hill's means of Reuss's and Voigt's bounds, and they give the sound speeds and the Debye temperature. The hydrostatic bulk modulus is a single crystal's, in the limit of zero pressure. The minimum conductivity is Cahill's estimate of what vibrations alone would carry in the same solid fully disordered, at high temperature, and isn't the crystal's.", "An elastically stable crystal can still have unstable vibrations.", "The remaining notes are on the crystal's structure and ground state.", "In our tests on compounds of Rh, Ir, Pd, Pt or Au with oxygen or a halogen, the gap in r²SCAN was typically 30 to 50% narrower than HSE06's, which may itself be too wide."], "values": {"bulk_modulus_GPa": 108, "shear_modulus_GPa": 30.1, "young_modulus_GPa": 82.7, "poisson_ratio": 0.37, "elastically_stable": true, "elastic_constants_GPa": {"C11": 161, "C12": 46.8, "C13": 90.9, "C33": 246, "C44": 22.6, "C66": 14.5}, "density_g_per_cm3": 6.99, "hydrostatic_bulk_modulus_GPa": 103, "bulk_modulus_bounds_GPa": [103, 114], "shear_modulus_bounds_GPa": [25.7, 34.6], "universal_anisotropy_index": 1.8, "bulk_over_shear_modulus": 3.6, "young_moduli_along_x_y_z_GPa": [126, 126, 167], "linear_compressibilities_along_x_y_z_per_TPa": [4.48, 4.48, 0.75], "longitudinal_sound_speed_km_per_s": 4.61, "transverse_sound_speed_km_per_s": 2.08, "mean_sound_speed_km_per_s": 2.34, "debye_temperature_K": 278, "minimum_lattice_thermal_conductivity_W_per_m_K": 0.78}, "structure": {"origin_choice": 2, "cell": {"a": 5.927, "c": 10.767}, "sites": [["Ba", "4a", 0, 0.75, 0.125], ["Pd", "8d", 0, 0, 0.5], ["O", "4b", 0, 0.25, 0.375], ["O", "8e", 0, 0.25, 0.1212]], "relaxed_in": "r²SCAN", "starting_structure": "a guess, made by putting other elements into another crystal's structure, and relaxing or resizing it with learned potentials"}, "ground_state": {"method": "r²SCAN", "program": "dft", "energy_above_hull_meV_per_atom": 9, "magnetic_order": "none"}, "notes_on_the_results": {"notes": ["The remaining notes are on the crystal's structure and ground state.", "The crystal's relaxation began in space group P4_12_12 with 24 atoms in the primitive cell, and ended within 0.03 Å of the higher symmetry of space group I4_1/amd."]}, "run_times": {"this_property": ["r²SCAN relaxation in a fixed cell for the elastic constants, 4 runs (12 atoms, 5×5×5 k-mesh): from 8 s (3 steps) to 23 s (6 steps) on 16 vCPUs (Intel Xeon), summing to 56 s.", "r²SCAN relaxation in a fixed cell for the elastic constants (12 atoms, 5×5×5 k-mesh, 1 step): 10 s on 4 vCPUs (AMD EPYC).", "Together these used 16 vCPU-minutes."]}}